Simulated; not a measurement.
{"material": "F-43m AlP(110) on Cmce BaSiN₂(010)", "family": "junctions of semiconductors and insulators", "design": {"substrate": "BaSiN2", "film": "AlP", "fit": 1}, "method": "One abrupt interface between two stoichiometric slabs in vacuum, at 0 K, with the film strained to the substrate. Indices are on the axes of each space group's standard setting. Each crystal was relaxed beforehand in r²SCAN+rVV10 in VASP. The learned potential PET-MAD ranked its faces and endings, and with D3 chose the arrangement, and but for magnetic metals and some other magnets set the film's thinning and inner displacements and each slab's far face, which DFT holds as they are. r²SCAN+rVV10 in our DFT code (PAW, 480 eV, dipole correction) relaxed up to 6 Å on each side of the interface, and the same atoms of each slab alone, for up to three pairs of endings. The values are those of the pair with the highest work of separation less the cost of its two cuts, which is the potential's less what the bare slabs gain in DFT. Band edges are those of the unstrained bulk crystals in HSE06, plus any spin–orbit shift from r²SCAN in VASP, lined up by the atoms' potentials in each slab's middle, and followed to the interface along any field there.", "check_against_measurements": {"summary": "The valence offsets were compared with published measurements on 103 pairs, whatever face was measured, and the conduction offsets on 40, many of them derived from measured gaps. They were 0.91 and 0.93 eV off (root mean square). Half of the valence offsets were within 0.38 eV, but 19 missed by over 1 eV, and the worst by 3.9 eV. Sorted afterwards, those with a face that is said to be made neutral by a partly filled plane, or with a warning of a field, did no better than predicting no change, and those with a gap of over 6 eV were about 1.2 eV off. The work and the dipole are unchecked. About a fifth of the library was added after this comparison: most of its magnets, ordered alloys and semimetals, every crystal of over 24 atoms, and those with Pr, Nd or a noble gas.", "properties": {"valence offset": {"bar": "missed, with a mean error in a change of 0.92 eV, against a bar of 0.35 and 1.76 for predicting no change", "least_change_taken_as_resolved": "0.95 eV"}, "conduction offset": {"bar": "missed, with a mean error in a change of 0.70 eV, against a bar of 0.35 and 1.42 for predicting no change", "least_change_taken_as_resolved": "0.95 eV"}}}, "known_limit": "Our DFT code often warns that a k-mesh, which is shifted off Γ, lacks the crystal's symmetry. For 107 bulk crystals with that warning, the HSE06 gaps were within 0.1 eV of VASP's. Its effect on the slabs is untested.", "warnings": ["Nothing tests how far the two crystals would react in time, or whether this interface could be grown. Other faces, endings or oxygen contents can give very different values."], "caution": "Some of these results are doubtful; see the notes after them.", "substrate": {"formula": "BaSiN2", "space_group": "Cmce", "lattice_lengths_A": [5.599, 11.371, 7.574], "face": "(010)", "cells_in_the_ending": 1, "outer_planes_before_relaxing": "Ba₂, N₄ at 0.7 Å, Si₂ at 1.3 Å, Si₂ at 2.4 Å", "on_the_relaxed_bare_face": "each element's outermost atom lies at a depth of 0.0 Å for Ba, 0.6 Å for N and 1.2 Å for Si", "hse06_gap_eV": 4.14, "r2scan_rvv10_gap_without_spin_orbit_coupling_eV": 3.4, "spin_orbit_coupling_included": true, "bare_ionisation_energy_eV": 2.33, "bare_electron_affinity_eV": -1.81}, "film": {"formula": "AlP", "space_group": "F-43m", "lattice_lengths_A": [5.464, 5.464, 5.464], "face": "(110)", "cells_in_the_ending": 1, "outer_planes_before_relaxing": "AlP, AlP at 1.9 Å", "on_the_relaxed_bare_face": "each element's outermost atom lies at a depth of 0.0 Å for P and 0.6 Å for Al", "note": "The lattice lengths are the unstrained crystal's, and the bare levels the strained film's.", "hse06_gap_eV": 2.27, "r2scan_rvv10_gap_without_spin_orbit_coupling_eV": 1.86, "spin_orbit_coupling_included": false, "bare_ionisation_energy_eV": 6.3, "bare_electron_affinity_eV": 4.04}, "fit": "2 cells of AlP(110) on 1 of BaSiN₂(010), with [001] along [100], in 42.4 Å² and 104 atoms; the film is strained by +2.5% and −2.0% in the plane and −0.5% along its normal", "values": {"valence_offset_eV": -1.35, "conduction_offset_eV": -3.22, "work_of_separation_J_per_m2": 0.47, "shortest_distance_across_A": 3.53, "interface_dipole_eV": 2.62, "alignment": "staggered (type II), with the lower conduction edge in AlP and the higher valence edge in BaSiN₂"}, "standard_errors": {}, "definitions": {"valence_offset_eV": "The film's valence edge less the substrate's.", "conduction_offset_eV": "The film's conduction edge less the substrate's.", "work_of_separation_J_per_m2": "The energy to part the interface into two relaxed slabs, with the film still strained.", "shortest_distance_across_A": "The shortest distance between an atom of the substrate and one of the film.", "interface_dipole_eV": "How far joining raises the film's levels against the substrate's, from where a common vacuum level puts them."}, "search": ["the learned potential PET-MAD, with D3's dispersion, relaxed 32 placings, and has a work of separation of 0.55 J/m² for this one", "BaSiN₂ ends, before relaxing and in one cell of its face, in Ba₂, N₄ at 0.7 Å, Si₂ at 1.3 Å, Si₂ at 2.4 Å", "AlP ends, before relaxing and in one cell of its face, in AlP, AlP at 1.9 Å"], "other_endings": [], "bonding": "shortest distance across 3.53 Å (P–Ba, the film's atom first); contacts within 1.17 times their covalent radii and 0.7 Å of both atoms' shortest: P–Ba 7.1 per nm² at 3.53–3.75 Å, Al–Ba 2.4 per nm² at 3.88 Å", "structure": {"cell_A": [[5.599, 0.0, 0.0], [0.0, 7.574, 0.0], [0.0, 0.0, 56.0]], "symbols": "Ba Ba N N N N Si Si Si Si N N N N Ba Ba Ba Ba N N N N Si Si Si Si N N N N Ba Ba Ba Ba N N N N Si Si Si Si N N N N Ba Ba Ba Ba N N N N Si Si Si Si N N N N Ba Ba Al P Al P Al P Al P Al P Al P Al P Al P Al P Al P Al P Al P Al P Al P Al P Al P Al P Al P Al P Al P", "substrate_atoms": 64, "positions_from_the_learned_potential_A": [[2.8, 0.37, 7.23], [0.0, 3.43, 7.22], [2.8, 3.13, 7.94], [5.6, 0.67, 7.94], [1.4, 5.69, 8.02], [4.2, 5.69, 8.02], [2.8, 4.82, 8.5], [0.0, 6.56, 8.5], [2.8, 2.72, 9.66], [0.0, 1.09, 9.66], [4.2, 1.9, 10.23], [1.4, 1.9, 10.23], [2.8, 4.39, 10.23], [0.0, 6.99, 10.23], [2.8, 7.06, 10.95], [0.0, 4.32, 10.96], [0.0, 0.49, 12.9], [2.8, 3.3, 12.9], [0.0, 3.18, 13.62], [2.8, 0.61, 13.62], [4.2, 5.68, 13.67], [1.4, 5.68, 13.67], [0.0, 4.85, 14.21], [2.8, 6.51, 14.21], [5.6, 2.72, 15.33], [2.8, 1.06, 15.33], [1.4, 1.89, 15.88], [4.2, 1.89, 15.88], [0.0, 4.4, 15.93], [2.8, 6.96, 15.93], [5.6, 7.08, 16.65], [2.8, 4.28, 16.65], [2.8, 0.49, 18.59], [0.0, 3.3, 18.59], [2.8, 3.18, 19.31], [0.0, 0.61, 19.31], [1.4, 5.68, 19.35], [4.2, 5.68, 19.35], [2.8, 4.85, 19.9], [0.0, 6.51, 19.9], [2.8, 2.72, 21.02], [5.6, 1.06, 21.02], [4.2, 1.89, 21.57], [1.4, 1.89, 21.57], [2.8, 4.4, 21.61], [0.0, 6.96, 21.61], [2.8, 7.08, 22.33], [5.6, 4.28, 22.33], [0.0, 0.51, 24.33], [2.8, 3.24, 24.3], [5.59, 3.19, 24.97], [2.82, 0.57, 24.98], [4.2, 5.66, 24.96], [1.4, 5.67, 24.96], [0.0, 4.87, 25.56], [2.8, 6.46, 25.56], [5.6, 2.76, 26.72], [2.82, 1.0, 26.72], [1.41, 1.88, 27.15], [4.21, 1.87, 27.2], [0.01, 4.44, 27.27], [2.79, 6.89, 27.28], [0.07, 7.22, 28.18], [2.76, 4.13, 28.08], [5.31, 1.51, 48.16], [4.17, 7.19, 48.78], [2.92, 7.19, 46.77], [1.51, 1.51, 46.68], [0.11, 1.51, 44.76], [4.29, 7.19, 44.8], [2.93, 7.19, 42.86], [1.52, 1.51, 42.86], [0.13, 1.51, 40.94], [4.32, 7.19, 40.94], [2.93, 7.19, 39.02], [1.52, 1.51, 39.02], [0.13, 1.51, 37.09], [4.32, 7.19, 37.09], [2.92, 7.19, 35.22], [1.5, 1.51, 35.14], [0.14, 1.51, 33.19], [4.33, 7.2, 33.27], [2.52, 7.22, 31.85], [1.4, 1.52, 31.15], [5.31, 5.3, 48.16], [4.17, 3.4, 48.78], [2.92, 3.4, 46.77], [1.51, 5.3, 46.68], [0.11, 5.3, 44.76], [4.29, 3.41, 44.8], [2.93, 3.41, 42.86], [1.52, 5.3, 42.86], [0.13, 5.3, 40.94], [4.32, 3.41, 40.94], [2.93, 3.41, 39.02], [1.52, 5.3, 39.02], [0.13, 5.3, 37.09], [4.32, 3.41, 37.09], [2.92, 3.41, 35.23], [1.5, 5.3, 35.14], [0.12, 5.3, 33.2], [4.33, 3.4, 33.28], [2.48, 3.39, 31.92], [1.41, 5.3, 31.18]], "relaxed_positions_A": [[2.8, 0.37, 7.23], [0.0, 3.43, 7.22], [2.8, 3.13, 7.94], [5.6, 0.67, 7.94], [1.4, 5.69, 8.02], [4.2, 5.69, 8.02], [2.8, 4.82, 8.5], [0.0, 6.56, 8.5], [2.8, 2.72, 9.66], [0.0, 1.09, 9.66], [4.2, 1.9, 10.23], [1.4, 1.9, 10.23], [2.8, 4.39, 10.23], [0.0, 6.99, 10.23], [2.8, 7.06, 10.95], [0.0, 4.32, 10.96], [0.0, 0.49, 12.9], [2.8, 3.3, 12.9], [0.0, 3.18, 13.62], [2.8, 0.61, 13.62], [4.2, 5.68, 13.67], [1.4, 5.68, 13.67], [0.0, 4.85, 14.21], [2.8, 6.51, 14.21], [5.6, 2.72, 15.33], [2.8, 1.06, 15.33], [1.4, 1.89, 15.88], [4.2, 1.89, 15.88], [0.0, 4.4, 15.93], [2.8, 6.96, 15.93], [5.6, 7.08, 16.65], [2.8, 4.28, 16.65], [2.8, 0.49, 18.59], [0.0, 3.3, 18.59], [2.8, 3.18, 19.31], [0.0, 0.61, 19.31], [1.4, 5.68, 19.35], [4.2, 5.68, 19.35], [2.8, 4.85, 19.9], [0.0, 6.51, 19.9], [2.8, 2.72, 21.02], [5.6, 1.06, 21.02], [4.2, 1.89, 21.57], [1.4, 1.89, 21.57], [2.8, 4.4, 21.61], [0.0, 6.96, 21.61], [2.8, 7.08, 22.33], [5.6, 4.28, 22.33], [0.01, 0.52, 24.31], [2.8, 3.25, 24.29], [5.59, 3.2, 24.98], [2.82, 0.57, 24.99], [4.2, 5.67, 24.98], [1.41, 5.67, 24.99], [0.0, 4.88, 25.57], [2.81, 6.47, 25.57], [5.6, 2.77, 26.72], [2.82, 1.01, 26.73], [1.41, 1.89, 27.12], [4.22, 1.88, 27.18], [0.0, 4.44, 27.28], [2.81, 6.91, 27.29], [0.06, 7.22, 28.14], [2.78, 4.15, 28.05], [5.31, 1.51, 48.1], [4.17, 7.19, 48.72], [2.92, 7.2, 46.72], [1.51, 1.52, 46.63], [0.11, 1.52, 44.7], [4.29, 7.2, 44.74], [2.93, 7.2, 42.81], [1.51, 1.52, 42.81], [0.13, 1.52, 40.88], [4.31, 7.2, 40.88], [2.93, 7.2, 38.96], [1.51, 1.52, 38.96], [0.13, 1.52, 37.04], [4.31, 7.2, 37.04], [2.91, 7.2, 35.14], [1.49, 1.52, 35.09], [0.15, 1.52, 33.1], [4.32, 7.2, 33.21], [2.5, 7.22, 31.77], [1.37, 1.52, 31.05], [5.31, 5.3, 48.1], [4.17, 3.41, 48.72], [2.92, 3.41, 46.72], [1.51, 5.3, 46.63], [0.11, 5.3, 44.7], [4.29, 3.41, 44.74], [2.93, 3.41, 42.81], [1.51, 5.3, 42.81], [0.13, 5.3, 40.88], [4.31, 3.41, 40.88], [2.93, 3.41, 38.96], [1.51, 5.3, 38.96], [0.13, 5.3, 37.04], [4.31, 3.41, 37.04], [2.91, 3.41, 35.14], [1.49, 5.3, 35.09], [0.14, 5.3, 33.11], [4.32, 3.4, 33.21], [2.45, 3.39, 31.84], [1.39, 5.31, 31.09]], "largest_force_eV_per_A": 0.028}, "notes_on_the_results": {"warnings": ["Alone, the slab of BaSiN₂ has states deep in its gap, as a face that isn't fully reconstructed does. Its bare levels, the dipole and the work may therefore be far from a real surface's, and so may the line-up where the crystals hardly bond.", "The joined cell has next to no gap in r²SCAN, so the offsets depend on how the states there are filled."]}, "run_times": ["structure search with the learned potential PET-MAD and D3 (104 atoms): 220 s on 16 vCPUs (AMD EPYC).", "r²SCAN+rVV10 potentials and edges of a bulk crystal in our DFT code, 2 runs (2 to 16 atoms): 5 to 12 s each on 16 vCPUs (AMD EPYC).", "HSE06 band edges of a bulk crystal in our DFT code, 2 runs (2 to 16 atoms): 4 to 11 s each on 16 vCPUs (AMD EPYC, Intel Xeon).", "r²SCAN+rVV10 relaxation of a slab in our DFT code, 3 runs (40 to 104 atoms): 34 to 260 s each on 16 vCPUs (Intel Xeon).", "r²SCAN+rVV10 single point of a slab in our DFT code, 3 runs (40 to 104 atoms): 36 to 167 s each on 16 vCPUs (Intel Xeon)."]}